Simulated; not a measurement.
{"material": "C2/m MgV₂O₆(001) on R3m GeTe(11-20)", "family": "junctions of semiconductors and insulators", "design": {"substrate": "GeTe", "film": "MgV2O6", "fit": 1}, "method": "One abrupt interface between two stoichiometric slabs in vacuum, at 0 K, with the film strained to the substrate. Indices are on the axes of each space group's standard setting. Each crystal was relaxed beforehand in r²SCAN+rVV10 in VASP. The learned potential PET-MAD ranked its faces and endings, and with D3 chose the arrangement, and but for magnetic metals and some other magnets set the film's thinning and inner displacements and each slab's far face, which DFT holds as they are. r²SCAN+rVV10 in our DFT code (PAW, 480 eV, dipole correction) relaxed up to 6 Å on each side of the interface, and the same atoms of each slab alone, for up to three pairs of endings. The values are those of the pair with the highest work of separation less the cost of its two cuts, which is the potential's less what the bare slabs gain in DFT. Band edges are those of the unstrained bulk crystals in HSE06, plus any spin–orbit shift, lined up by the atoms' potentials in each slab's middle, and followed to the interface along any field there. The spin–orbit shifts of GeTe are HSE06's own, on that build. They're how far the whole zone's edges move, against the mean potential, when the coupling is turned on.", "check_against_measurements": {"summary": "The valence offsets were compared with published measurements on 103 pairs, whatever face was measured, and the conduction offsets on 40, many of them derived from measured gaps. They were 0.91 and 0.93 eV off (root mean square). Half of the valence offsets were within 0.38 eV, but 19 missed by over 1 eV, and the worst by 3.9 eV. Sorted afterwards, those with a face that is said to be made neutral by a partly filled plane, or with a warning of a field, did no better than predicting no change, and those with a gap of over 6 eV were about 1.2 eV off. The work and the dipole are unchecked. About a fifth of the library was added after this comparison: most of its magnets, ordered alloys and semimetals, every crystal of over 24 atoms, and those with Pr, Nd or a noble gas.", "properties": {"valence offset": {"bar": "missed, with a mean error in a change of 0.92 eV, against a bar of 0.35 and 1.76 for predicting no change", "least_change_taken_as_resolved": "0.95 eV"}, "conduction offset": {"bar": "missed, with a mean error in a change of 0.70 eV, against a bar of 0.35 and 1.42 for predicting no change", "least_change_taken_as_resolved": "0.95 eV"}}}, "known_limit": "Our DFT code often warns that a k-mesh, which is shifted off Γ, lacks the crystal's symmetry. For 107 bulk crystals with that warning, the HSE06 gaps were within 0.1 eV of VASP's. Its effect on the slabs is untested.", "warnings": ["Nothing tests how far the two crystals would react in time, or whether this interface could be grown. Other faces, endings or oxygen contents can give very different values."], "caution": "Some of these results are doubtful; see the notes after them.", "substrate": {"formula": "GeTe", "space_group": "R3m", "lattice_lengths_A": [4.177, 4.177, 10.751], "face": "(11-20)", "cells_in_the_ending": 1, "outer_planes_before_relaxing": "GeTe, GeTe at 2.1 Å", "on_the_relaxed_bare_face": "each element's outermost atom lies at a depth of 0.0 Å for Te and 0.2 Å for Ge", "hse06_gap_eV": 0.6, "r2scan_rvv10_gap_without_spin_orbit_coupling_eV": 0.55, "spin_orbit_coupling_included": true, "bare_ionisation_energy_eV": 4.66, "bare_electron_affinity_eV": 4.06}, "film": {"formula": "MgV2O6", "space_group": "C2/m", "lattice_lengths_A": [9.242, 3.469, 6.634], "face": "(001)", "cells_in_the_ending": 1, "outer_planes_before_relaxing": "O, V at 0.5 Å, O at 0.9 Å, O at 2.0 Å", "on_the_relaxed_bare_face": "each element's outermost atom lies at a depth of 0.0 Å for O, 0.6 Å for V and 2.7 Å for Mg", "note": "The lattice lengths are the unstrained crystal's, and the bare levels the strained film's.", "hse06_gap_eV": 3.95, "r2scan_rvv10_gap_without_spin_orbit_coupling_eV": 2.85, "spin_orbit_coupling_included": false, "bare_ionisation_energy_eV": 7.92, "bare_electron_affinity_eV": 3.96}, "fit": "6 cells of MgV₂O₆(001) on 4 of GeTe(11-20), with [1-10] along [4-40-1], in 103.7 Å² and 250 atoms; the film is strained by +4.4% and +3.3% in the plane and −3.4% along its normal", "values": {"valence_offset_eV": -3.59, "conduction_offset_eV": -0.24, "work_of_separation_J_per_m2": 0.55, "shortest_distance_across_A": 1.81, "interface_dipole_eV": -0.33, "alignment": "staggered (type II), with the lower conduction edge in MgV₂O₆ and the higher valence edge in GeTe"}, "standard_errors": {"valence_offset_eV": 0.2, "conduction_offset_eV": 0.2, "interface_dipole_eV": 0.2}, "definitions": {"valence_offset_eV": "The film's valence edge less the substrate's.", "conduction_offset_eV": "The film's conduction edge less the substrate's.", "work_of_separation_J_per_m2": "The energy to part the interface into two relaxed slabs, with the film still strained.", "shortest_distance_across_A": "The shortest distance between an atom of the substrate and one of the film.", "interface_dipole_eV": "How far joining raises the film's levels against the substrate's, from where a common vacuum level puts them.", "standard_errors": "Rough allowances for tied endings, a field in a slab, charge in r²SCAN's bands or a semimetal's gap on the k-mesh. They aren't statistical, and leave out the method's own error."}, "search": ["the learned potential PET-MAD, with D3's dispersion, relaxed 32 placings, and has a work of separation of 0.63 J/m² for this one", "GeTe ends, before relaxing and in one cell of its face, in GeTe, GeTe at 2.1 Å", "MgV₂O₆ ends, before relaxing and in one cell of its face, in O, V at 0.5 Å, O at 0.9 Å, O at 2.0 Å"], "other_endings": [], "bonding": "shortest distance across 1.81 Å (O–Ge, the film's atom first); contacts within 1.17 times their covalent radii and 0.7 Å of both atoms' shortest: O–Ge 1.9 per nm² at 1.81–1.84 Å, V–Te 1.9 per nm² at 2.68–3.15 Å", "structure": {"cell_A": [[-8.358, 6.002, 0.0], [-8.92, -6.002, 0.0], [0.0, 0.0, 53.76]], "symbols": "Ge Te Ge Te Ge Te Ge Te Ge Te Ge Te Ge Te Ge Te Ge Te Ge Te Ge Te Ge Te Ge Te Ge Te Ge Te Ge Te Ge Te Ge Te Ge Te Ge Te Ge Te Ge Te Ge Te Ge Te Ge Te Ge Te Ge Te Ge Te Ge Te Ge Te Ge Te Ge Te Ge Te Ge Te Ge Te Ge Te Ge Te Ge Te Ge Te Ge Te Ge Te Ge Te Ge Te Ge Te O V O O Mg O O V O O V O O Mg O O V O O V O O Mg O O V O O V O O Mg O O V O O V O O Mg O O V O O V O O Mg O O V O O V O O Mg O O V O O V O O Mg O O V O O V O O Mg O O V O O V O O Mg O O V O O V O O Mg O O V O O V O O Mg O O V O O V O O Mg O O V O O V O O Mg O O V O O V O O Mg O O V O O V O O Mg O O V O O V O O Mg O O V O O V O O Mg O O V O", "substrate_atoms": 88, "positions_from_the_learned_potential_A": [[-0.3, 0.07, 6.84], [-8.85, 2.76, 6.57], [-10.88, 2.94, 8.45], [-2.52, -0.22, 8.64], [-9.01, -5.92, 10.91], [-8.82, 2.79, 10.84], [-10.68, 2.99, 12.9], [-2.47, -0.21, 12.9], [-8.38, 5.99, 14.99], [-8.81, 2.79, 14.99], [-10.68, 2.99, 17.08], [-2.47, -0.21, 17.08], [-8.38, 5.99, 19.16], [-8.81, 2.79, 19.16], [-10.68, 2.99, 21.25], [-2.47, -0.21, 21.25], [-9.02, -5.89, 23.31], [-8.77, 2.82, 23.26], [-10.82, 2.99, 25.7], [-2.51, -0.17, 25.49], [-16.72, 0.18, 28.41], [-8.7, 2.78, 27.53], [-13.26, 0.07, 6.84], [-4.53, 2.76, 6.57], [-6.56, 2.94, 8.45], [-15.48, -0.22, 8.64], [-13.05, 0.08, 10.91], [-4.5, 2.79, 10.84], [-6.36, 2.99, 12.9], [-15.43, -0.21, 12.9], [-12.98, -0.01, 14.99], [-4.49, 2.79, 14.99], [-6.36, 2.99, 17.08], [-15.43, -0.21, 17.08], [-12.98, -0.01, 19.16], [-4.49, 2.79, 19.16], [-6.36, 2.99, 21.25], [-15.43, -0.21, 21.25], [-13.0, -0.02, 23.33], [-4.44, 2.82, 23.3], [-6.57, 3.03, 25.63], [-15.55, -0.15, 25.81], [-13.14, 0.17, 27.32], [-4.57, 2.88, 27.49], [-8.94, 0.07, 6.84], [-9.13, -3.24, 6.57], [-11.16, -3.07, 8.45], [-11.16, -0.22, 8.64], [-8.73, 0.08, 10.91], [-9.1, -3.21, 10.84], [-10.96, -3.01, 12.9], [-11.11, -0.21, 12.9], [-8.66, -0.01, 14.99], [-9.09, -3.21, 14.99], [-10.96, -3.01, 17.08], [-11.11, -0.21, 17.08], [-8.66, -0.01, 19.16], [-9.09, -3.21, 19.16], [-10.96, -3.01, 21.25], [-11.11, -0.21, 21.25], [-8.7, 0.1, 23.28], [-9.1, -3.19, 23.3], [-11.3, -3.06, 25.71], [-11.2, -0.2, 25.4], [-8.76, -0.05, 27.67], [-9.19, -3.21, 27.81], [-4.62, 0.07, 6.84], [-13.17, 2.76, 6.57], [-6.84, -3.07, 8.45], [-6.84, -0.22, 8.64], [-4.41, 0.08, 10.91], [-4.78, -3.21, 10.84], [-6.64, -3.01, 12.9], [-6.79, -0.21, 12.9], [-4.34, -0.01, 14.99], [-13.13, 2.79, 14.99], [-6.64, -3.01, 17.08], [-6.79, -0.21, 17.08], [-4.34, -0.01, 19.16], [-4.77, -3.21, 19.16], [-6.64, -3.01, 21.25], [-6.79, -0.21, 21.25], [-4.34, 0.04, 23.37], [-4.75, -3.19, 23.31], [-6.59, -2.97, 25.43], [-6.8, -0.16, 25.51], [-4.59, 0.16, 27.28], [-4.75, -3.1, 27.41], [-9.03, 2.0, 47.19], [-10.62, 1.17, 46.59], [-11.48, 2.45, 46.06], [-10.07, 0.35, 45.25], [-3.83, -2.52, 44.48], [-10.04, 3.52, 43.8], [-8.66, 1.45, 42.83], [-9.56, 2.8, 42.39], [-11.21, 2.03, 41.91], [-10.53, 4.21, 41.12], [-3.82, -2.54, 40.65], [-8.88, 1.84, 40.24], [-11.72, 2.73, 39.22], [-9.55, 2.77, 38.58], [-10.36, 0.82, 37.94], [-10.23, 3.7, 36.92], [-2.75, -0.91, 36.51], [-8.58, 1.34, 36.03], [-10.87, 1.51, 35.25], [-9.52, 2.7, 34.79], [-10.37, 4.1, 34.36], [-8.93, 2.03, 33.38], [-6.91, 2.18, 32.68], [-12.0, 3.2, 32.24], [-10.34, 1.23, 31.32], [-11.35, 2.43, 30.91], [-10.32, 3.67, 30.15], [-4.85, -1.0, 47.19], [-6.44, -1.83, 46.59], [-7.3, -0.55, 46.06], [-5.89, -2.65, 45.25], [-8.01, 0.48, 44.48], [-5.86, 0.52, 43.8], [-4.48, -1.55, 42.83], [-5.38, -0.2, 42.39], [-7.03, -0.97, 41.91], [-6.35, 1.21, 41.12], [-8.0, 0.46, 40.65], [-4.7, -1.16, 40.24], [-7.54, -0.27, 39.22], [-5.37, -0.23, 38.58], [-6.18, -2.18, 37.94], [-6.05, 0.7, 36.92], [-6.93, 2.09, 36.51], [-4.4, -1.67, 36.03], [-6.69, -1.49, 35.25], [-5.43, -0.2, 34.85], [-6.31, 1.16, 34.4], [-5.02, -0.91, 33.38], [-3.01, -0.91, 33.01], [-7.47, 0.34, 31.82], [-6.18, -1.88, 30.93], [-6.69, -0.37, 30.5], [-5.35, 0.71, 29.93], [-12.0, -0.0, 47.19], [-13.59, -0.83, 46.59], [-14.46, 0.45, 46.06], [-13.04, -1.65, 45.25], [-6.8, -4.52, 44.48], [-13.02, 1.52, 43.8], [-11.63, -0.55, 42.83], [-12.54, 0.8, 42.39], [-14.18, 0.03, 41.91], [-13.5, 2.21, 41.12], [-6.79, -4.54, 40.65], [-11.85, -0.16, 40.24], [-14.69, 0.73, 39.22], [-12.52, 0.77, 38.58], [-13.33, -1.18, 37.94], [-13.2, 1.7, 36.92], [-5.72, -2.91, 36.51], [-11.55, -0.67, 36.03], [-13.84, -0.49, 35.25], [-12.51, 0.74, 34.75], [-13.43, 2.09, 34.34], [-12.13, -0.04, 33.33], [-9.38, 0.04, 32.54], [-14.85, 1.25, 31.94], [-13.55, -0.97, 31.04], [-14.07, 0.54, 30.64], [-12.72, 1.58, 30.13], [-7.82, -3.0, 47.19], [-9.42, -3.83, 46.59], [-10.28, -2.56, 46.06], [-8.87, -4.65, 45.25], [-10.98, -1.52, 44.48], [-8.84, -1.48, 43.8], [-7.45, -3.56, 42.83], [-8.36, -2.2, 42.39], [-10.0, -2.97, 41.91], [-9.32, -0.79, 41.12], [-10.97, -1.54, 40.65], [-7.67, -3.16, 40.24], [-10.51, -2.27, 39.22], [-8.34, -2.23, 38.58], [-9.15, -4.18, 37.94], [-9.02, -1.3, 36.92], [-9.9, 0.09, 36.51], [-7.37, -3.67, 36.03], [-9.66, -3.49, 35.25], [-8.33, -2.28, 34.77], [-9.2, -0.92, 34.28], [-7.82, -2.99, 33.34], [-5.76, -2.86, 32.72], [-9.89, -1.45, 31.13], [-9.2, -4.02, 31.02], [-10.11, -2.87, 30.33], [-7.67, -0.4, 29.07], [-6.05, 4.0, 47.19], [-7.65, 3.18, 46.59], [-8.51, 4.45, 46.06], [-7.1, 2.35, 45.25], [-0.86, -0.52, 44.48], [-15.99, -0.48, 43.8], [-5.69, 3.45, 42.83], [-15.51, -1.2, 42.39], [-8.23, 4.03, 41.91], [-16.47, 0.21, 41.12], [-0.84, -0.54, 40.65], [-5.9, 3.84, 40.24], [-8.75, 4.73, 39.22], [-15.49, -1.23, 38.58], [-7.38, 2.82, 37.94], [-16.18, -0.3, 36.92], [-8.7, -4.91, 36.51], [-5.6, 3.34, 36.03], [-7.9, 3.51, 35.25], [-15.52, -1.23, 34.83], [-16.41, 0.12, 34.37], [-6.19, 4.06, 33.36], [-13.14, -1.84, 32.84], [-8.46, 5.4, 31.37], [-7.61, 2.99, 30.82], [-8.61, 4.17, 30.29], [-15.14, 0.53, 29.22], [-1.87, 1.0, 47.19], [-3.47, 0.17, 46.59], [-4.33, 1.45, 46.06], [-2.92, -0.65, 45.25], [-5.04, 2.48, 44.48], [-11.81, -3.48, 43.8], [-1.51, 0.45, 42.83], [-11.33, -4.2, 42.39], [-4.05, 1.03, 41.91], [-12.29, -2.79, 41.12], [-5.02, 2.46, 40.65], [-1.72, 0.84, 40.24], [-4.57, 1.73, 39.22], [-11.31, -4.23, 38.58], [-3.2, -0.18, 37.94], [-12.0, -3.3, 36.92], [-12.87, -1.91, 36.51], [-1.42, 0.33, 36.03], [-3.72, 0.51, 35.25], [-11.27, -4.27, 34.75], [-12.14, -2.91, 34.25], [-1.79, 0.96, 33.39], [-8.52, -4.97, 32.65], [-4.82, 2.19, 32.15], [-3.19, 0.11, 31.35], [-4.04, 1.42, 30.88], [-11.8, -3.38, 30.23]], "relaxed_positions_A": [[-0.3, 0.07, 6.84], [-8.85, 2.76, 6.57], [-10.88, 2.94, 8.45], [-2.52, -0.22, 8.64], [-9.01, -5.92, 10.91], [-8.82, 2.79, 10.84], [-10.68, 2.99, 12.9], [-2.47, -0.21, 12.9], [-8.38, 5.99, 14.99], [-8.81, 2.79, 14.99], [-10.68, 2.99, 17.08], [-2.47, -0.21, 17.08], [-8.38, 5.99, 19.16], [-8.81, 2.79, 19.16], [-10.68, 2.99, 21.25], [-2.47, -0.21, 21.25], [-9.1, -5.91, 23.18], [-8.8, 2.79, 23.28], [-10.84, 2.95, 25.64], [-2.5, -0.22, 25.45], [-16.72, 0.16, 28.41], [-8.73, 2.72, 27.5], [-13.26, 0.07, 6.84], [-4.53, 2.76, 6.57], [-6.56, 2.94, 8.45], [-15.48, -0.22, 8.64], [-13.05, 0.08, 10.91], [-4.5, 2.79, 10.84], [-6.36, 2.99, 12.9], [-15.43, -0.21, 12.9], [-12.98, -0.01, 14.99], [-4.49, 2.79, 14.99], [-6.36, 2.99, 17.08], [-15.43, -0.21, 17.08], [-12.98, -0.01, 19.16], [-4.49, 2.79, 19.16], [-6.36, 2.99, 21.25], [-15.43, -0.21, 21.25], [-13.01, -0.02, 23.26], [-4.45, 2.8, 23.33], [-6.58, 2.99, 25.64], [-15.58, -0.17, 25.89], [-13.14, 0.11, 27.28], [-4.56, 2.8, 27.47], [-8.94, 0.07, 6.84], [-9.13, -3.24, 6.57], [-11.16, -3.07, 8.45], [-11.16, -0.22, 8.64], [-8.73, 0.08, 10.91], [-9.1, -3.21, 10.84], [-10.96, -3.01, 12.9], [-11.11, -0.21, 12.9], [-8.66, -0.01, 14.99], [-9.09, -3.21, 14.99], [-10.96, -3.01, 17.08], [-11.11, -0.21, 17.08], [-8.66, -0.01, 19.16], [-9.09, -3.21, 19.16], [-10.96, -3.01, 21.25], [-11.11, -0.21, 21.25], [-8.72, 0.07, 23.23], [-9.12, -3.22, 23.32], [-11.38, -3.07, 25.62], [-11.24, -0.25, 25.36], [-8.75, -0.1, 27.61], [-9.24, -3.26, 27.81], [-4.62, 0.07, 6.84], [-13.17, 2.76, 6.57], [-6.84, -3.07, 8.45], [-6.84, -0.22, 8.64], [-4.41, 0.08, 10.91], [-4.78, -3.21, 10.84], [-6.64, -3.01, 12.9], [-6.79, -0.21, 12.9], [-4.34, -0.01, 14.99], [-13.13, 2.79, 14.99], [-6.64, -3.01, 17.08], [-6.79, -0.21, 17.08], [-4.34, -0.01, 19.16], [-4.77, -3.21, 19.16], [-6.64, -3.01, 21.25], [-6.79, -0.21, 21.25], [-4.34, 0.04, 23.34], [-4.74, -3.21, 23.29], [-6.57, -3.02, 25.4], [-6.82, -0.2, 25.49], [-4.58, 0.07, 27.2], [-4.74, -3.14, 27.38], [-9.03, 2.02, 47.18], [-10.63, 1.19, 46.58], [-11.49, 2.47, 46.05], [-10.08, 0.37, 45.24], [-3.84, -2.5, 44.47], [-10.05, 3.54, 43.79], [-8.67, 1.47, 42.81], [-9.57, 2.82, 42.38], [-11.21, 2.05, 41.89], [-10.53, 4.23, 41.11], [-3.82, -2.52, 40.64], [-8.88, 1.86, 40.23], [-11.73, 2.75, 39.2], [-9.55, 2.79, 38.57], [-10.36, 0.84, 37.93], [-10.23, 3.72, 36.91], [-2.75, -0.89, 36.49], [-8.58, 1.36, 36.02], [-10.87, 1.53, 35.24], [-9.53, 2.73, 34.76], [-10.39, 4.12, 34.35], [-8.93, 2.07, 33.36], [-6.9, 2.19, 32.61], [-12.0, 3.21, 32.24], [-10.37, 1.23, 31.34], [-11.36, 2.44, 30.9], [-10.33, 3.67, 30.13], [-4.85, -0.98, 47.18], [-6.45, -1.81, 46.58], [-7.31, -0.53, 46.05], [-5.9, -2.63, 45.24], [-8.01, 0.5, 44.47], [-5.87, 0.54, 43.79], [-4.49, -1.53, 42.81], [-5.39, -0.18, 42.38], [-7.03, -0.95, 41.89], [-6.35, 1.23, 41.11], [-8.0, 0.48, 40.64], [-4.7, -1.14, 40.23], [-7.55, -0.25, 39.2], [-5.37, -0.21, 38.57], [-6.18, -2.16, 37.93], [-6.05, 0.72, 36.91], [-6.93, 2.11, 36.49], [-4.4, -1.65, 36.02], [-6.69, -1.47, 35.24], [-5.43, -0.17, 34.82], [-6.32, 1.19, 34.39], [-5.0, -0.88, 33.37], [-2.99, -0.92, 32.93], [-7.47, 0.36, 31.8], [-6.16, -1.86, 30.92], [-6.69, -0.37, 30.47], [-5.38, 0.74, 29.92], [-12.0, 0.02, 47.18], [-13.6, -0.81, 46.58], [-14.46, 0.47, 46.05], [-13.05, -1.63, 45.24], [-6.81, -4.5, 44.47], [-13.02, 1.54, 43.79], [-11.64, -0.53, 42.81], [-12.54, 0.82, 42.38], [-14.18, 0.05, 41.89], [-13.5, 2.23, 41.11], [-6.79, -4.52, 40.64], [-11.85, -0.14, 40.23], [-14.7, 0.75, 39.2], [-12.52, 0.79, 38.57], [-13.33, -1.16, 37.93], [-13.21, 1.72, 36.91], [-5.73, -2.89, 36.49], [-11.55, -0.65, 36.02], [-13.85, -0.47, 35.24], [-12.52, 0.76, 34.73], [-13.44, 2.12, 34.34], [-12.16, -0.02, 33.32], [-9.34, 0.02, 32.48], [-14.83, 1.25, 31.95], [-13.54, -0.96, 31.03], [-14.07, 0.55, 30.63], [-12.73, 1.61, 30.13], [-7.83, -2.98, 47.18], [-9.42, -3.81, 46.58], [-10.28, -2.53, 46.05], [-8.87, -4.63, 45.24], [-10.99, -1.5, 44.47], [-8.84, -1.46, 43.79], [-7.46, -3.54, 42.81], [-8.36, -2.18, 42.38], [-10.01, -2.95, 41.89], [-9.32, -0.77, 41.11], [-10.97, -1.52, 40.64], [-7.68, -3.14, 40.23], [-10.52, -2.25, 39.2], [-8.35, -2.21, 38.57], [-9.16, -4.16, 37.93], [-9.03, -1.28, 36.91], [-9.91, 0.11, 36.49], [-7.38, -3.65, 36.02], [-9.67, -3.47, 35.24], [-8.33, -2.25, 34.75], [-9.2, -0.89, 34.27], [-7.82, -2.95, 33.33], [-5.75, -2.86, 32.67], [-9.88, -1.44, 31.12], [-9.22, -4.02, 31.03], [-10.1, -2.86, 30.32], [-7.66, -0.44, 29.05], [-6.06, 4.02, 47.18], [-7.65, 3.2, 46.58], [-8.51, 4.47, 46.05], [-7.1, 2.37, 45.24], [-0.86, -0.5, 44.47], [-15.99, -0.46, 43.79], [-5.69, 3.47, 42.81], [-15.51, -1.18, 42.38], [-8.24, 4.06, 41.89], [-16.48, 0.23, 41.11], [-0.85, -0.52, 40.64], [-5.91, 3.86, 40.23], [-8.75, 4.75, 39.2], [-15.5, -1.21, 38.57], [-7.39, 2.84, 37.93], [-16.18, -0.28, 36.91], [-8.7, -4.89, 36.49], [-5.61, 3.36, 36.02], [-7.9, 3.53, 35.24], [-15.53, -1.21, 34.81], [-16.41, 0.15, 34.37], [-6.19, 4.09, 33.34], [-13.14, -1.85, 32.79], [-8.56, 5.38, 31.43], [-7.58, 3.06, 30.79], [-8.62, 4.21, 30.28], [-15.17, 0.51, 29.28], [-1.88, 1.02, 47.18], [-3.47, 0.19, 46.58], [-4.33, 1.47, 46.05], [-2.92, -0.63, 45.24], [-5.04, 2.5, 44.47], [-11.82, -3.46, 43.79], [-1.51, 0.47, 42.81], [-11.33, -4.18, 42.38], [-4.06, 1.05, 41.89], [-12.3, -2.77, 41.11], [-5.03, 2.48, 40.64], [-1.73, 0.86, 40.23], [-4.57, 1.75, 39.2], [-11.32, -4.21, 38.57], [-3.21, -0.16, 37.93], [-12.0, -3.28, 36.91], [-12.88, -1.89, 36.49], [-1.43, 0.36, 36.02], [-3.72, 0.53, 35.24], [-11.28, -4.25, 34.74], [-12.16, -2.89, 34.25], [-1.82, 0.98, 33.38], [-8.49, -4.99, 32.6], [-4.82, 2.2, 32.14], [-3.21, 0.14, 31.31], [-4.06, 1.45, 30.85], [-11.81, -3.34, 30.25]], "largest_force_eV_per_A": 0.028}, "notes_on_the_results": {"warnings": ["In the slab of MgV₂O₆, the elements' potentials have shifted from the bulk's by amounts that differ by 0.26 eV, and their mean places its edges.", "In r²SCAN's narrower gaps the two crystals' bands overlap, so charge that passes between them may make the offsets too small.", "The joined cell has rearranged, moving an atom of O in MgV₂O₆ by 1.9 Å, and another search could end elsewhere.", "The crystals have begun to react or mix, and the values include that. These atoms have lost at least half of their shortest bonds to their own crystal, and are bonded to the other: 1 Ge of GeTe (from Te to O) and 2 O of MgV₂O₆ (from V to Ge).", "The comparison with measurements had no search of the whole zone, and took every spin–orbit shift from r²SCAN, so it doesn't test how the edges of GeTe are found here."]}, "run_times": ["structure search with the learned potential PET-MAD and D3 (250 atoms): 709 s on 16 vCPUs (Intel Xeon).", "r²SCAN+rVV10 potentials and edges of a bulk crystal in our DFT code, 2 runs (2 to 9 atoms): 6 to 11 s each on 16 vCPUs (AMD EPYC).", "HSE06 band edges of a bulk crystal in our DFT code, 2 runs (2 to 9 atoms): 11 s each on 16 vCPUs (AMD EPYC, Intel Xeon).", "r²SCAN+rVV10 relaxation of a slab in our DFT code, 3 runs (88 to 250 atoms): 91 to 1,169 s each on 16 vCPUs (AMD EPYC).", "r²SCAN+rVV10 single point of a slab in our DFT code, 3 runs (88 to 250 atoms): 47 to 311 s each on 16 vCPUs (AMD EPYC).", "HSE06 band edges of GeTe, at listed points and over the zone, in our DFT code (2 atoms): 11 s on 16 vCPUs (AMD EPYC).", "HSE06 band edges of GeTe over the zone, without and with spin–orbit coupling, each started from r²SCAN, in our DFT code (2 atoms): 110 s on 16 vCPUs (Intel Xeon).", "HSE06 band edges of MgV₂O₆, at listed points and over the zone, in our DFT code (9 atoms): 16 s on 16 vCPUs (AMD EPYC)."]}